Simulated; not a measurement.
{"formula": "Ba4YMn3O12", "space_group": "R-3m", "property": "magnetic ground state among collinear orders", "method": {"name": "r²SCAN", "program": "dft", "known_error": "On oxides and halides that come out as metals without a U in our tests, it told rightly whether a magnet has a net moment or is an antiferromagnet in 25 of 44, and gave moments to 32 of 38 that have no magnetic order. Its competing phases and elements may have used any of our builds. Put on one zero, their energies agreed within 0.13 meV per atom in nine of ten, but about one magnetic run in fifty ended in another state."}, "notes": ["The moments are spins alone, and a site's is that within a sphere whose radius is about 0.4 of its atom's shortest bond.", "A label such as Mn1 counts that element's sites, in the structure's order.", "Plain r²SCAN's moments in the antiferromagnetic metals that we tested were about right where the measured ones are large, but 1 to 2 μB too high where those are about 2 μB or less. Plain r²SCAN also gives moments, small or large, to many metals that have no magnetic order.", "Without a U, r²SCAN can turn an insulating oxide or halide with moments into a metal."], "caution": "Some of these results are doubtful; see the notes after them.", "values": {"magnetic_order": "antiferromagnetic", "kind_of_order_is_decided_in_this_method": false, "net_moment_μB_per_formula_unit": 0.0, "site_moments_μB": {"Mn1": [2.41, -2.41], "Mn2": [2.14, -2.14], "O1": [0.03, -0.03], "O2": [0.04, -0.04]}, "list_of_orders": [{"order": "parallel spins", "energy_meV_per_magnetic_atom": 0}, {"order": "spins opposed in none of the Mn1–Mn2 pairs at 2.53 Å and all of the Mn2–Mn2 pairs at 5.57 Å", "energy_meV_per_magnetic_atom": 0.6}, {"order": "spins opposed in none of the Mn1–Mn2 pairs at 2.53 Å and 2/3 of the Mn2–Mn2 pairs at 5.57 Å", "energy_meV_per_magnetic_atom": 5.8}, {"order": "the ground state's order (spins opposed in all of the Mn1–Mn2 pairs at 2.53 Å and 2/3 of the Mn2–Mn2 pairs at 5.57 Å)", "energy_meV_per_magnetic_atom": 14.1}]}, "structure": {"cell": {"a": 5.798, "c": 28.384}, "sites": [["Ba", "6c", 0, 0, 0.1311], ["Ba", "6c", 0, 0, 0.2825], ["Y", "3a", 0, 0, 0], ["Mn", "3b", 0, 0, 0.5], ["Mn", "6c", 0, 0, 0.4112], ["O", "18h", 0.1461, 0.8539, 0.4579], ["O", "18h", 0.154, 0.846, 0.6218]], "relaxed_in": "r²SCAN", "starting_structure": "a guess, made by putting other elements into another crystal's structure, and relaxing or resizing it with learned potentials"}, "ground_state": {"method": "r²SCAN", "program": "dft", "energy_above_hull_meV_per_atom": 21}, "notes_on_the_results": {"notes": ["By their coarse meshes of k-points, the list's energies can be several meV off.", "The magnetic order is undecided, since the lowest states are too close to rank with confidence. One of them has a net moment of 8.0 μB per formula unit, and the values are for another. Spins are opposed in all of the Mn1–Mn2 pairs at 2.52 Å.", "This is the lowest state found from 22 collinear starts. The list's distances and energies, per Mn, are from rougher runs with fewer k-points, on the structure relaxed from parallel spins. With the two compared states relaxed and with the full k-points, this state lies 0.4 meV per Mn below parallel spins. The list leaves out further states, from +8.4 up.", "In its magnetic order, a distortion strains the crystal by up to 0.5% and shifts atoms by up to 0.05 Å, which is averaged out in the structure that is given. Before that averaging, Mn2 has 6 O at 1.80 to 1.98 Å.", "The ground state's Fermi level lies about 0.1 eV below a gap of about 2.2 eV, with 2 holes between them for every 40 atoms. A functional without exact exchange, or a high symmetry, can spread out a carrier that the real crystal traps."]}}